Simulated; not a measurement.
{"title": "Ordered monolayers of R–PO(OH)₂ (R = butyl) on bare NiAl(110)", "method": "Plane-wave PAW DFT in VASP 6.6.1, at 0 K with no vibrations. rev-vdW-DF2 relaxed the structures, and r²SCAN+rVV10, optB88-vdW and BEEF-vdW are single points on those. The three vdW-DFs use VASP's recommended PAW datasets at 500 eV, and r²SCAN+rVV10 harder ones at 600 eV. The single points have real-space projectors, a dipole correction and on a metal a finer mesh of k-points than the relaxations. Smearing is Gaussian, of 0.15 eV on a metal and otherwise 0.03, and energies are extrapolated to none. At each density, rigid molecules with extended chains were packed from random starts, the learned potential PET-MAD-S with D3 relaxed and varied the best of those, and DFT relaxed the lowest few. The free molecule is the lowest of up to four conformers, with its chain extended. Where a layer seemed to lie too high it had a further start, which was built from a like layer with another tail or on a like face, or came from a longer search on the potential.", "known_errors": "This kind of calculation missed our marks against measured monolayers, each of which was compared at its measured density, or else at the one with the lowest energy per molecule. For 33 layers the change of work function was off by 0.5 to 0.6 eV (69 to 87%, by the functional), mostly too negative, which is about as poor as guessing one value. Only 8 of those were measured from a clean face, and there rev-vdW-DF2 was off by 0.4 eV (56%). The tilts of 22 were off by 23° (109%), mostly too large. The thicknesses of 13 were off by 18%, and the densities of 18 by 19%, both mostly too small. The energies are unchecked. A second, harder search of 55 random layers found a packing over 0.1 eV lower for 3 of them, by up to 0.3 eV (16%). It moved their changes of work function, which depend strongly on the packing, by about 0.14 eV (12%) on average, and by up to 1.6 eV. Finer k-points moved 16 layers' energies by at most 0.02 eV (0.3% on average). The layer is a perfect crystal with at most three molecules in its cell, on a flat face. So small a cell can space the heads unevenly, which overstates a layer's crowding. A real layer has disordered chains, domains and pinholes, and may rebuild the face, as thiolates do on Cu, Ag and Au by binding adatoms. The search started from the stated form of the head, with acidic protons free to move, so another form may be lower. No barrier to forming the layer, or to its falling apart, was calculated. The energies leave out the entropy that a gas loses on binding, and any solvent, so they don't by themselves say which density forms. ", "face": {"name": "bare NiAl(110)", "made": "The slab was cut from the bulk crystal, with 4 atomic layers. The lowest 2 are held at the bulk's places. It keeps the lattice constants of r²SCAN+rVV10, and was relaxed again in each layer's own cell."}, "molecule": {"formula": "C₄H₁₁O₃P", "smiles": "OP(=O)(O)CCCC", "R": "butyl"}, "equation": "R–PO(OH)₂ → RPO₃* + H₂", "notation": "* marks what is on the face, and a negative energy is downhill from the clean face and the gas. A tilt is from the face's normal, and the thickness runs from the clean face's highest atom to each molecule's highest, both other than H, and is averaged over the cell's molecules. The change of work function is that of the vacuum level over the face, against that under the slab.", "layers": [{"molecules_per_nm²": 4.33, "area_per_molecule_Å²": 23.1, "molecules_in_the_cell": 1, "k_points": "9×9", "energy_of_the_equation_per_molecule_eV": {"rev-vdW-DF2": -2.43, "r²SCAN+rVV10": -2.45, "optB88-vdW": -2.78, "BEEF-vdW": -2.05}, "energy_per_area_in_rev-vdW-DF2_eV_per_nm²": -10.5, "change_of_work_function_eV": {"rev-vdW-DF2": -2.1, "r²SCAN+rVV10": -2.25, "optB88-vdW": -2.02, "BEEF-vdW": -1.99}, "work_function_of_the_clean_slab_eV": {"rev-vdW-DF2": 4.97, "r²SCAN+rVV10": 4.9, "optB88-vdW": 4.91, "BEEF-vdW": 4.93}, "tilt_of_each_tail_degrees": [44], "thickness_Å": 6.7, "gauche_bonds_within_the_cell's_tails": 0, "each_molecule's_bonds_to_the_face_Å": ["O–Al 1.88, O–Al 1.92, O–Al 1.93, O–Ni 2.13"], "packings_relaxed_with_the_potential": 67, "DFT's_other_packings_above_it_eV_per_molecule": [0.04, 0.04]}, {"molecules_per_nm²": 3.46, "area_per_molecule_Å²": 28.9, "molecules_in_the_cell": 2, "k_points": "4×8", "energy_of_the_equation_per_molecule_eV": {"rev-vdW-DF2": -3.15, "r²SCAN+rVV10": -3.2, "optB88-vdW": -3.56, "BEEF-vdW": -2.8}, "energy_per_area_in_rev-vdW-DF2_eV_per_nm²": -10.9, "change_of_work_function_eV": {"rev-vdW-DF2": -1.74, "r²SCAN+rVV10": -1.85, "optB88-vdW": -1.73, "BEEF-vdW": -1.65}, "work_function_of_the_clean_slab_eV": {"rev-vdW-DF2": 4.91, "r²SCAN+rVV10": 4.88, "optB88-vdW": 4.89, "BEEF-vdW": 4.91}, "tilt_of_each_tail_degrees": [63, 49], "thickness_Å": 6.2, "gauche_bonds_within_the_cell's_tails": 0, "each_molecule's_bonds_to_the_face_Å": ["O–Al 1.80, O–Al 1.90, O–Al 1.91, O–Al 2.09", "O–Al 1.83, O–Al 1.83, O–Al 1.87"], "packings_relaxed_with_the_potential": 80, "doubts": ["Some of these results are doubtful; see the notes after them."], "notes_on_the_results": {"doubts": ["The molecules have pulled 1 Al a cell out of the face, so they may go on to etch it."]}}], "between_the_densities": {"molecules_per_nm²_with_the_lowest_energy_per_molecule": {"rev-vdW-DF2": 3.46, "r²SCAN+rVV10": 3.46, "optB88-vdW": 3.46, "BEEF-vdW": 3.46}, "one_density_is_within_0.05_eV_of_the_lowest_in_every_method": true, "energy_of_each_added_molecule_eV": {"from 3.46 to 4.33 per nm²": {"rev-vdW-DF2": 0.5, "r²SCAN+rVV10": 0.6, "optB88-vdW": 0.3, "BEEF-vdW": 0.9}}, "note": "An added molecule's energy is a small difference between two layers, which magnifies their errors several times."}, "structure_of_one_layer": {"molecules_per_nm²": 3.46, "cell_Å": [[-8.572, 8.082, 0.0], [-2.857, -4.041, 0.0], [0.0, 0.0, 36.0]], "atoms_Å": ["Ni -2.86 2.02 1.00 held", "Al -4.29 4.04 1.00 held", "Ni -5.71 4.04 3.02 held", "Al -7.14 2.02 3.02 held", "Ni -8.60 1.97 5.00", "Al -7.18 4.01 5.00", "Ni -8.64 4.02 6.95", "Al -7.22 6.04 7.65", "Ni -8.57 6.06 1.00 held", "Al -1.43 0.00 1.00 held", "Ni -2.86 0.00 3.02 held", "Al -4.29 -2.02 3.02 held", "Ni -2.99 1.97 5.08", "Al -4.35 -0.11 5.19", "Ni -4.12 -2.09 6.85", "Al -4.05 2.17 7.30", "Ni -2.86 -2.02 1.00 held", "Al -4.29 0.00 1.00 held", "Ni -5.71 0.00 3.02 held", "Al -4.29 2.02 3.02 held", "Ni -5.66 2.02 5.20", "Al -4.28 4.06 5.12", "Ni -5.94 4.04 6.95", "Al -7.29 2.02 7.12", "Ni -8.57 2.02 1.00 held", "Al -10.00 4.04 1.00 held", "Ni 0.00 0.00 3.02 held", "Al -1.43 -2.02 3.02 held", "Ni -2.76 -1.98 4.92", "Al -1.41 0.07 5.01", "Ni -2.68 0.01 6.93", "Al -3.47 -2.73 9.05", "Ni -5.71 2.02 1.00 held", "Al -7.14 4.04 1.00 held", "Ni -8.57 4.04 3.02 held", "Al -7.14 6.06 3.02 held", "Ni -8.55 6.06 5.13", "Al -10.00 4.03 5.03", "Ni 0.00 -0.10 6.95", "Al -1.53 -2.07 7.20", "O 0.86 -1.94 9.48", "P -0.48 -1.56 10.13", "O -1.66 -2.18 9.28", "O -0.69 -0.03 10.25", "C -0.55 -2.25 11.78", "C -1.89 -2.13 12.54", "C -2.36 -0.70 12.84", "C -3.67 -0.71 13.63", "H 0.27 -1.76 12.34", "H -0.27 -3.31 11.67", "H -1.77 -2.67 13.49", "H -2.67 -2.66 11.97", "H -1.58 -0.16 13.40", "H -2.50 -0.15 11.90", "H -4.46 -1.22 13.07", "H -4.01 0.31 13.85", "H -3.55 -1.24 14.60", "O -6.28 -0.62 8.48", "P -5.10 -0.17 9.36", "O -4.18 0.82 8.59", "O -4.30 -1.37 9.93", "C -5.83 0.73 10.73", "C -6.99 -0.01 11.41", "C -7.67 0.82 12.49", "C -8.80 0.06 13.18", "H -6.19 1.69 10.31", "H -5.03 0.97 11.45", "H -6.61 -0.96 11.84", "H -7.73 -0.28 10.64", "H -6.92 1.13 13.25", "H -8.06 1.74 12.04", "H -9.56 -0.26 12.44", "H -9.31 0.67 13.94", "H -8.42 -0.85 13.67"]}, "run_times": ["rev-vdW-DF2 relaxation of a molecule in VASP, with the learned potential PET-MAD-S choosing the steps, 4 runs (19 atoms): 325 to 1,616 s each on 32 vCPUs (AMD EPYC).", "single points of a molecule in VASP, in rev-vdW-DF2, optB88-vdW, BEEF-vdW (19 atoms): 177 s on 32 vCPUs (Intel Xeon).", "single points of a molecule in VASP, in r²SCAN+rVV10 (19 atoms): 283 s on 32 vCPUs (AMD EPYC).", "rev-vdW-DF2 relaxation of a molecule in VASP, with the learned potential PET-MAD-S choosing the steps (2 atoms): 160 s on 8 vCPUs (AMD EPYC).", "single points of a molecule in VASP, in rev-vdW-DF2, optB88-vdW, BEEF-vdW (2 atoms): 206 s on 8 vCPUs (AMD EPYC).", "single points of a molecule in VASP, in r²SCAN+rVV10 (2 atoms): 183 s on 8 vCPUs (AMD EPYC).", "search over packings with the learned potential PET-MAD-S and D3 (33 atoms): 137 s on 16 vCPUs (Intel Xeon).", "rev-vdW-DF2 relaxation in VASP, with the learned potential PET-MAD-S choosing the steps, 8 runs (16 to 40 atoms): 483 to 1,811 s each on 16 vCPUs (AMD EPYC).", "single points in VASP, in rev-vdW-DF2, optB88-vdW, BEEF-vdW, 3 runs (16 to 40 atoms): 1,271 to 2,320 s each on 16 vCPUs (AMD EPYC).", "single points in VASP, in r²SCAN+rVV10, 4 runs (16 to 74 atoms): 2,633 to 6,693 s each on 32 vCPUs (AMD EPYC, Intel Xeon).", "single points in VASP, in rev-vdW-DF2, with spin (33 atoms): 596 s on 16 vCPUs (AMD EPYC).", "search over packings with the learned potential PET-MAD-S and D3, 2 runs (74 atoms): 401 to 508 s each on 32 vCPUs (AMD EPYC, Intel Xeon).", "rev-vdW-DF2 relaxation in VASP, with the learned potential PET-MAD-S choosing the steps, 4 runs (74 atoms): 2,094 to 6,843 s each on 32 vCPUs (AMD EPYC, Intel Xeon).", "single points in VASP, in rev-vdW-DF2, optB88-vdW, BEEF-vdW (74 atoms): 2,760 s on 32 vCPUs (AMD EPYC).", "single points in VASP, in rev-vdW-DF2, with spin (74 atoms): 725 s on 32 vCPUs (AMD EPYC)."]}